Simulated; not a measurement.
{"material": "Imma Zn₂SnO₄(001) [spinel (100)] on P6₃cm YInO₃(10-10)", "family": "junctions of semiconductors and insulators", "design": {"substrate": "YInO3", "film": "Zn2SnO4", "fit": 1}, "method": "One abrupt interface between two stoichiometric slabs in vacuum, at 0 K, with the film strained to the substrate. Indices are on the axes of each space group's standard setting. Each crystal was relaxed beforehand in r²SCAN+rVV10 in VASP. The learned potential PET-MAD ranked its faces and endings, and with D3 chose the arrangement, and but for magnetic metals and some other magnets set the film's thinning and inner displacements and each slab's far face, which DFT holds as they are. r²SCAN+rVV10 in our DFT code (PAW, 480 eV, dipole correction) relaxed up to 6 Å on each side of the interface, and the same atoms of each slab alone, for up to three pairs of endings. The values are those of the pair with the highest work of separation less the cost of its two cuts, which is the potential's less what the bare slabs gain in DFT. Band edges are those of the unstrained bulk crystals in HSE06, plus any spin–orbit shift from r²SCAN in VASP, lined up by the atoms' potentials in each slab's middle, and followed to the interface along any field there.", "check_against_measurements": {"summary": "The valence offsets were compared with published measurements on 103 pairs, whatever face was measured, and the conduction offsets on 40, many of them derived from measured gaps. They were 0.91 and 0.93 eV off (root mean square). Half of the valence offsets were within 0.38 eV, but 19 missed by over 1 eV, and the worst by 3.9 eV. Sorted afterwards, those with a face that is said to be made neutral by a partly filled plane, or with a warning of a field, did no better than predicting no change, and those with a gap of over 6 eV were about 1.2 eV off. The work and the dipole are unchecked. About a fifth of the library was added after this comparison: most of its magnets, ordered alloys and semimetals, every crystal of over 24 atoms, and those with Pr, Nd or a noble gas.", "properties": {"valence offset": {"bar": "missed, with a mean error in a change of 0.92 eV, against a bar of 0.35 and 1.76 for predicting no change", "least_change_taken_as_resolved": "0.95 eV"}, "conduction offset": {"bar": "missed, with a mean error in a change of 0.70 eV, against a bar of 0.35 and 1.42 for predicting no change", "least_change_taken_as_resolved": "0.95 eV"}}}, "known_limit": "Our DFT code often warns that a k-mesh, which is shifted off Γ, lacks the crystal's symmetry. For 107 bulk crystals with that warning, the HSE06 gaps were within 0.1 eV of VASP's. Its effect on the slabs is untested.", "warnings": ["Only those faces of YInO₃ that have small cells were tried, so it may have one of lower energy.", "Zn₂SnO₄ is a small ordered cell, which stands for a crystal whose mixed atoms are usually disordered. Its gap and band edges may differ from a random one's by a few tenths of an eV.", "Nothing tests how far the two crystals would react in time, or whether this interface could be grown. Other faces, endings or oxygen contents can give very different values."], "caution": "Some of these results are doubtful; see the notes after them.", "substrate": {"formula": "YInO3", "space_group": "P6_3cm", "lattice_lengths_A": [6.275, 6.275, 12.263], "face": "(10-10)", "cells_in_the_ending": 1, "outer_planes_before_relaxing": "Y₂In₂O₄, O₂ at 0.3 Å, Y₂In₂O₄ at 1.9 Å, O₂ at 2.1 Å", "on_the_relaxed_bare_face": "each element's outermost atom lies at a depth of 0.0 Å for O, 0.2 Å for In and 0.3 Å for Y", "hse06_gap_eV": 3.57, "r2scan_rvv10_gap_without_spin_orbit_coupling_eV": 2.59, "spin_orbit_coupling_included": true, "bare_ionisation_energy_eV": 6.43, "bare_electron_affinity_eV": 2.86}, "film": {"formula": "Zn2SnO4", "space_group": "Imma", "lattice_lengths_A": [5.984, 6.236, 8.66], "face": "(001)", "cells_in_the_ending": 1, "outer_planes_before_relaxing": "Zn, Zn₂O₄ at 0.9 Å, Zn at 1.9 Å", "on_the_relaxed_bare_face": "each element's outermost atom lies at a depth of 0.0 Å for O, 0.3 Å for Zn and 2.8 Å for Sn", "note": "The lattice lengths are the unstrained crystal's, and the bare levels the strained film's.", "hse06_gap_eV": 2.82, "r2scan_rvv10_gap_without_spin_orbit_coupling_eV": 1.53, "spin_orbit_coupling_included": true, "bare_ionisation_energy_eV": 6.46, "bare_electron_affinity_eV": 3.65}, "fit": "2 cells of Zn₂SnO₄(001) on 1 of YInO₃(10-10), with [010] along [1-210], in 77.0 Å² and 288 atoms; the film is strained by +2.5% and +0.6% in the plane and −1.8% along its normal", "values": {"valence_offset_eV": 0.1, "conduction_offset_eV": -0.66, "work_of_separation_J_per_m2": 1.73, "shortest_distance_across_A": 1.94, "interface_dipole_eV": 0.13, "alignment": "between types I and II, as the two valence edges are nearly level"}, "standard_errors": {"work_of_separation_J_per_m2": 0.03, "valence_offset_eV": 0.03, "conduction_offset_eV": 0.03, "interface_dipole_eV": 0.03, "shortest_distance_across_A": 0.01}, "definitions": {"valence_offset_eV": "The film's valence edge less the substrate's.", "conduction_offset_eV": "The film's conduction edge less the substrate's.", "work_of_separation_J_per_m2": "The energy to part the interface into two relaxed slabs, with the film still strained.", "shortest_distance_across_A": "The shortest distance between an atom of the substrate and one of the film.", "interface_dipole_eV": "How far joining raises the film's levels against the substrate's, from where a common vacuum level puts them.", "standard_errors": "Rough allowances for tied endings, a field in a slab, charge in r²SCAN's bands or a semimetal's gap on the k-mesh. They aren't statistical, and leave out the method's own error."}, "search": ["the learned potential PET-MAD, with D3's dispersion, relaxed 48 placings of 6 pairs of endings, and has a work of separation of 1.69 J/m² for this one", "YInO₃ ends, before relaxing and in one cell of its face, in Y₂In₂O₄, O₂ at 0.3 Å, Y₂In₂O₄ at 1.9 Å, O₂ at 2.1 Å", "Zn₂SnO₄ ends, before relaxing and in one cell of its face, in Zn, Zn₂O₄ at 0.9 Å, Zn at 1.9 Å", "Zn₂SnO₄'s indices are on its ordered cell's axes, and its (001) is the (100) face of its parent spinel"], "other_endings": ["in the same DFT with YInO₃ ending in Y₂In₂O₆, Y₂In₂O₄ at 1.8 Å, O₂ at 2.0 Å, which ranks 0.06 J/m² behind: valence offset +0.16 eV, conduction offset −0.60 eV, dipole +0.19 eV and work of separation 1.67 J/m², with a bare ionisation energy of 6.43 eV for YInO₃ and Zn–O nearest across (its joined cell's furthest atom, of Zn, moved 0.62 Å; less sure, for a rearranged bare slab)", "in the same DFT with YInO₃ ending in Y₂In₂O₄, O₂ at 0.3 Å, Y₂In₂O₆ at 2.0 Å, which ranks 0.07 J/m² behind: valence offset +0.18 eV, conduction offset −0.57 eV, dipole +0.19 eV and work of separation 1.65 J/m², with a bare ionisation energy of 6.46 eV for YInO₃ and Zn–O nearest across (its joined cell's furthest atom, of Zn, moved 0.62 Å; less sure, for a rearranged bare slab)", "another pair of endings ties with the first, in this ranking or in the potential's alone, so its values could have come first"], "bonding": "shortest distance across 1.94 Å (Zn–O, the film's atom first); contacts within 1.17 times their covalent radii and 0.7 Å of both atoms' shortest: Zn–O 6.5 per nm² at 1.94–2.01 Å, O–In 5.2 per nm² at 2.23–2.43 Å, O–Y 3.9 per nm² at 2.62–2.86 Å, Zn–Y 2.6 per nm² at 3.04–3.22 Å", "structure": {"cell_A": [[6.275, 0.0, 0.0], [0.0, 12.263, 0.0], [0.0, 0.0, 60.48]], "symbols": "Y Y In In O O O O O O O O Y Y In In O O O O O O In In Y Y O O O O Y Y In In O O O O O O O O Y Y In In O O O O O O Y Y In In O O O O Y Y In In O O O O O O O O Y Y In In O O O O O O Y Y In In O O O O Y Y In In O O O O O O O O Y Y In In O O O O O O Y Y In In O O O O O O Sn Sn O O Zn O O Zn Zn O O Zn O O Sn Sn O O Zn O O Zn Zn O O Zn O O Sn Sn O O Zn O O Zn Zn O O Zn O O Sn Sn O O Zn O O Zn Zn O O Zn O O Sn Sn O O Zn O O Zn Zn O O Zn O O Sn Sn O O Zn O O Zn Zn O O Zn O O Sn Sn O O Zn O O Zn Zn O O Zn O O Sn Sn O O Zn O O Zn Zn O O Zn O O Sn Sn O O Zn O O Zn Zn O O Zn O O Sn Sn O O Zn O O Zn Zn O O Zn O O Sn Sn O O Zn O O Zn Zn O O Zn O O Sn Sn O O Zn O O Zn Zn O O Zn", "substrate_atoms": 120, "positions_from_the_learned_potential_A": [[6.24, 0.17, 7.73], [0.04, 6.31, 7.74], [4.46, 9.05, 7.63], [1.82, 2.92, 7.63], [0.23, 8.56, 7.48], [6.05, 2.43, 7.48], [4.51, 11.07, 7.46], [1.76, 4.94, 7.46], [4.14, 7.05, 7.62], [2.14, 0.91, 7.63], [0.96, 11.14, 9.18], [5.32, 5.01, 9.18], [3.13, 11.89, 9.26], [3.15, 5.76, 9.26], [1.12, 9.03, 9.29], [5.15, 2.9, 9.29], [3.18, 9.42, 9.33], [3.09, 3.29, 9.33], [1.16, 6.92, 9.53], [5.11, 0.79, 9.53], [2.01, 0.81, 10.98], [4.27, 6.94, 10.98], [2.07, 2.88, 11.15], [4.2, 9.01, 11.15], [6.27, 5.73, 11.18], [0.0, 11.86, 11.18], [6.24, 3.22, 11.11], [0.04, 9.35, 11.11], [2.17, 4.97, 11.3], [4.1, 11.11, 11.3], [3.14, 0.06, 12.95], [3.14, 6.19, 12.95], [1.05, 9.01, 12.95], [5.23, 2.88, 12.95], [3.14, 8.61, 12.95], [3.14, 2.48, 12.95], [1.22, 11.11, 12.95], [5.06, 4.98, 12.95], [0.86, 6.93, 12.95], [5.41, 0.8, 12.95], [4.1, 11.11, 14.61], [2.18, 4.98, 14.61], [6.28, 11.89, 14.76], [6.28, 5.76, 14.76], [4.18, 9.01, 14.76], [2.09, 2.88, 14.76], [6.28, 9.36, 14.76], [6.28, 3.23, 14.76], [4.28, 6.93, 14.92], [2.0, 0.8, 14.92], [5.14, 0.8, 16.42], [1.14, 6.93, 16.42], [3.14, 5.76, 16.57], [3.14, 11.89, 16.57], [5.23, 2.88, 16.57], [1.05, 9.01, 16.57], [3.14, 3.23, 16.57], [3.14, 9.36, 16.57], [5.32, 4.98, 16.73], [0.96, 11.11, 16.73], [6.28, 0.06, 18.39], [6.28, 6.19, 18.39], [4.18, 9.01, 18.39], [2.09, 2.88, 18.39], [6.28, 8.61, 18.39], [6.28, 2.48, 18.39], [4.36, 11.11, 18.39], [1.92, 4.98, 18.39], [4.0, 6.93, 18.39], [2.28, 0.8, 18.39], [0.96, 11.11, 20.05], [5.32, 4.98, 20.05], [3.14, 11.89, 20.2], [3.14, 5.76, 20.2], [1.05, 9.01, 20.2], [5.23, 2.88, 20.2], [3.14, 9.36, 20.2], [3.14, 3.23, 20.2], [1.14, 6.93, 20.36], [5.14, 0.8, 20.36], [2.0, 0.8, 21.85], [4.28, 6.93, 21.85], [0.0, 5.76, 22.01], [0.0, 11.89, 22.01], [2.09, 2.88, 22.01], [4.18, 9.01, 22.01], [0.0, 3.23, 22.01], [0.0, 9.36, 22.01], [2.18, 4.98, 22.16], [4.1, 11.11, 22.16], [3.13, 0.09, 23.8], [3.14, 6.23, 23.75], [1.04, 9.02, 23.85], [5.21, 2.89, 23.87], [3.14, 8.65, 23.83], [3.09, 2.49, 23.87], [1.2, 11.13, 23.84], [5.07, 4.98, 23.82], [0.88, 6.94, 23.77], [5.38, 0.82, 23.78], [4.09, 11.15, 25.47], [2.16, 4.98, 25.37], [6.24, 11.92, 25.59], [0.04, 5.74, 25.58], [4.2, 9.02, 25.64], [2.03, 2.87, 25.72], [6.27, 9.25, 25.64], [6.21, 3.13, 25.72], [4.29, 6.92, 25.73], [2.01, 0.78, 25.86], [5.05, 0.79, 27.37], [1.24, 6.89, 27.29], [3.21, 5.72, 27.18], [3.05, 11.77, 27.36], [5.2, 2.86, 27.76], [0.96, 8.95, 27.62], [3.03, 3.49, 27.45], [3.12, 9.47, 27.35], [5.37, 4.96, 27.47], [0.85, 11.03, 27.42], [2.8, 1.05, 53.02], [2.8, 9.86, 53.02], [4.36, 8.52, 52.81], [1.24, 8.52, 52.81], [5.93, 9.83, 52.97], [5.93, 1.07, 52.97], [2.8, 11.58, 51.9], [4.48, 8.52, 50.81], [1.11, 8.52, 50.81], [5.93, 10.09, 50.86], [5.93, 0.82, 50.86], [1.13, 11.59, 50.77], [4.46, 11.58, 50.77], [2.8, 8.52, 49.81], [5.93, 10.19, 48.72], [5.93, 0.72, 48.72], [1.23, 11.59, 48.73], [4.37, 11.58, 48.73], [2.8, 0.72, 48.7], [2.8, 10.19, 48.7], [5.93, 8.52, 47.55], [1.35, 11.58, 46.69], [4.25, 11.58, 46.69], [2.8, 0.86, 46.6], [2.8, 10.05, 46.6], [4.25, 8.52, 46.51], [1.35, 8.52, 46.51], [5.93, 11.59, 45.65], [2.8, 0.98, 44.47], [2.8, 9.93, 44.47], [4.36, 8.52, 44.47], [1.23, 8.52, 44.47], [5.94, 9.93, 44.48], [5.93, 0.98, 44.48], [2.8, 11.59, 43.3], [4.48, 8.52, 42.44], [1.11, 8.52, 42.44], [5.93, 10.05, 42.35], [5.93, 0.85, 42.35], [1.11, 11.59, 42.25], [4.48, 11.58, 42.25], [2.8, 8.52, 41.4], [5.93, 10.18, 40.21], [5.94, 0.73, 40.21], [1.23, 11.59, 40.22], [4.37, 11.59, 40.22], [2.8, 0.73, 40.23], [2.79, 10.18, 40.23], [5.93, 8.52, 39.04], [1.35, 11.58, 38.19], [4.25, 11.58, 38.19], [2.8, 0.86, 38.09], [2.8, 10.05, 38.1], [4.25, 8.52, 38.0], [1.35, 8.52, 38.0], [5.93, 11.59, 37.14], [2.8, 0.98, 35.96], [2.8, 9.93, 35.96], [4.36, 8.52, 35.97], [1.23, 8.52, 35.97], [5.94, 9.93, 35.97], [5.93, 0.98, 35.98], [2.8, 11.59, 34.79], [4.5, 8.53, 33.94], [1.09, 8.53, 33.94], [5.94, 10.09, 33.86], [5.92, 0.83, 33.84], [1.12, 11.6, 33.75], [4.5, 11.57, 33.72], [2.8, 8.57, 32.96], [6.03, 10.18, 31.7], [5.92, 0.67, 31.7], [1.32, 11.56, 31.72], [4.38, 11.54, 31.65], [2.86, 0.76, 31.8], [2.86, 10.19, 31.82], [0.13, 8.56, 30.68], [1.49, 12.0, 29.74], [4.37, 11.29, 29.58], [2.48, 1.38, 29.9], [3.81, 9.39, 29.2], [5.47, 8.31, 28.96], [1.88, 8.75, 29.65], [6.07, 12.04, 28.76], [2.8, 7.18, 53.02], [2.8, 3.73, 53.02], [4.36, 2.39, 52.81], [1.24, 2.39, 52.81], [5.93, 3.7, 52.97], [5.93, 7.2, 52.97], [2.8, 5.45, 51.9], [4.48, 2.39, 50.81], [1.11, 2.39, 50.81], [5.93, 3.95, 50.86], [5.93, 6.95, 50.86], [1.13, 5.45, 50.77], [4.46, 5.45, 50.77], [2.8, 2.39, 49.81], [5.93, 4.06, 48.72], [5.93, 6.85, 48.72], [1.23, 5.45, 48.73], [4.37, 5.45, 48.73], [2.8, 6.85, 48.7], [2.8, 4.06, 48.7], [5.93, 2.39, 47.55], [1.35, 5.45, 46.69], [4.25, 5.45, 46.69], [2.8, 6.99, 46.6], [2.8, 3.92, 46.6], [4.25, 2.39, 46.51], [1.35, 2.39, 46.51], [5.93, 5.46, 45.65], [2.8, 7.11, 44.47], [2.8, 3.8, 44.47], [4.36, 2.39, 44.47], [1.23, 2.39, 44.47], [5.94, 3.79, 44.48], [5.93, 7.11, 44.48], [2.8, 5.46, 43.3], [4.48, 2.39, 42.44], [1.11, 2.39, 42.44], [5.93, 3.92, 42.35], [5.93, 6.99, 42.35], [1.11, 5.45, 42.25], [4.48, 5.45, 42.25], [2.8, 2.39, 41.4], [5.93, 4.05, 40.21], [5.94, 6.86, 40.21], [1.23, 5.46, 40.22], [4.37, 5.45, 40.22], [2.8, 6.86, 40.23], [2.79, 4.05, 40.23], [5.93, 2.39, 39.04], [1.35, 5.45, 38.19], [4.25, 5.45, 38.19], [2.8, 6.99, 38.09], [2.8, 3.92, 38.1], [4.25, 2.39, 38.0], [1.35, 2.39, 38.0], [5.93, 5.46, 37.14], [2.8, 7.11, 35.96], [2.8, 3.8, 35.96], [4.36, 2.39, 35.97], [1.23, 2.39, 35.97], [5.94, 3.79, 35.97], [5.93, 7.11, 35.98], [2.8, 5.46, 34.79], [4.49, 2.4, 33.94], [1.09, 2.4, 33.93], [5.88, 3.94, 33.88], [5.9, 6.99, 33.85], [1.07, 5.43, 33.81], [4.45, 5.47, 33.72], [2.79, 2.42, 32.95], [5.84, 4.08, 31.73], [5.95, 6.85, 31.71], [1.18, 5.39, 31.8], [4.29, 5.47, 31.67], [2.72, 6.86, 31.87], [2.73, 4.04, 31.7], [5.71, 2.38, 30.7], [1.28, 5.5, 29.75], [4.06, 5.81, 29.65], [2.6, 7.05, 29.83], [2.32, 3.78, 29.33], [4.04, 2.47, 29.66], [0.78, 2.5, 29.28], [5.98, 6.29, 28.76]], "relaxed_positions_A": [[6.24, 0.17, 7.73], [0.04, 6.31, 7.74], [4.46, 9.05, 7.63], [1.82, 2.92, 7.63], [0.23, 8.56, 7.48], [6.05, 2.43, 7.48], [4.51, 11.07, 7.46], [1.76, 4.94, 7.46], [4.14, 7.05, 7.62], [2.14, 0.91, 7.63], [0.96, 11.14, 9.18], [5.32, 5.01, 9.18], [3.13, 11.89, 9.26], [3.15, 5.76, 9.26], [1.12, 9.03, 9.29], [5.15, 2.9, 9.29], [3.18, 9.42, 9.33], [3.09, 3.29, 9.33], [1.16, 6.92, 9.53], [5.11, 0.79, 9.53], [2.01, 0.81, 10.98], [4.27, 6.94, 10.98], [2.07, 2.88, 11.15], [4.2, 9.01, 11.15], [6.27, 5.73, 11.18], [0.0, 11.86, 11.18], [6.24, 3.22, 11.11], [0.04, 9.35, 11.11], [2.17, 4.97, 11.3], [4.1, 11.11, 11.3], [3.14, 0.06, 12.95], [3.14, 6.19, 12.95], [1.05, 9.01, 12.95], [5.23, 2.88, 12.95], [3.14, 8.61, 12.95], [3.14, 2.48, 12.95], [1.22, 11.11, 12.95], [5.06, 4.98, 12.95], [0.86, 6.93, 12.95], [5.41, 0.8, 12.95], [4.1, 11.11, 14.61], [2.18, 4.98, 14.61], [6.28, 11.89, 14.76], [6.28, 5.76, 14.76], [4.18, 9.01, 14.76], [2.09, 2.88, 14.76], [6.28, 9.36, 14.76], [6.28, 3.23, 14.76], [4.28, 6.93, 14.92], [2.0, 0.8, 14.92], [5.14, 0.8, 16.42], [1.14, 6.93, 16.42], [3.14, 5.76, 16.57], [3.14, 11.89, 16.57], [5.23, 2.88, 16.57], [1.05, 9.01, 16.57], [3.14, 3.23, 16.57], [3.14, 9.36, 16.57], [5.32, 4.98, 16.73], [0.96, 11.11, 16.73], [6.28, 0.06, 18.39], [6.28, 6.19, 18.39], [4.18, 9.01, 18.39], [2.09, 2.88, 18.39], [6.28, 8.61, 18.39], [6.28, 2.48, 18.39], [4.36, 11.11, 18.39], [1.92, 4.98, 18.39], [4.0, 6.93, 18.39], [2.28, 0.8, 18.39], [0.96, 11.11, 20.05], [5.32, 4.98, 20.05], [3.14, 11.89, 20.2], [3.14, 5.76, 20.2], [1.05, 9.01, 20.2], [5.23, 2.88, 20.2], [3.14, 9.36, 20.2], [3.14, 3.23, 20.2], [1.14, 6.93, 20.36], [5.14, 0.8, 20.36], [2.0, 0.8, 21.85], [4.28, 6.93, 21.85], [0.0, 5.76, 22.01], [0.0, 11.89, 22.01], [2.09, 2.88, 22.01], [4.18, 9.01, 22.01], [0.0, 3.23, 22.01], [0.0, 9.36, 22.01], [2.18, 4.98, 22.16], [4.1, 11.11, 22.16], [3.13, 0.09, 23.8], [3.14, 6.22, 23.75], [1.04, 9.02, 23.85], [5.21, 2.89, 23.87], [3.14, 8.64, 23.83], [3.09, 2.48, 23.87], [1.2, 11.13, 23.84], [5.07, 4.98, 23.82], [0.88, 6.94, 23.77], [5.39, 0.82, 23.78], [4.1, 11.15, 25.47], [2.17, 4.98, 25.36], [6.24, 11.93, 25.59], [0.04, 5.74, 25.57], [4.2, 9.02, 25.64], [2.03, 2.87, 25.72], [6.27, 9.25, 25.65], [6.21, 3.12, 25.73], [4.29, 6.92, 25.72], [2.01, 0.78, 25.86], [5.04, 0.79, 27.36], [1.25, 6.89, 27.29], [3.21, 5.73, 27.17], [3.05, 11.78, 27.36], [5.19, 2.86, 27.76], [0.96, 8.95, 27.62], [3.03, 3.51, 27.46], [3.11, 9.48, 27.36], [5.37, 4.96, 27.47], [0.85, 11.03, 27.42], [2.79, 1.04, 53.01], [2.8, 9.86, 53.01], [4.36, 8.52, 52.81], [1.23, 8.52, 52.81], [5.93, 9.83, 52.97], [5.93, 1.07, 52.97], [2.79, 11.58, 51.9], [4.48, 8.52, 50.81], [1.11, 8.52, 50.81], [5.93, 10.08, 50.86], [5.93, 0.82, 50.86], [1.13, 11.58, 50.77], [4.46, 11.58, 50.77], [2.8, 8.52, 49.81], [5.93, 10.19, 48.72], [5.93, 0.72, 48.72], [1.23, 11.58, 48.73], [4.36, 11.58, 48.73], [2.8, 0.71, 48.7], [2.79, 10.19, 48.7], [5.93, 8.52, 47.55], [1.35, 11.58, 46.69], [4.24, 11.58, 46.69], [2.8, 0.85, 46.6], [2.79, 10.05, 46.6], [4.24, 8.52, 46.5], [1.35, 8.52, 46.5], [5.93, 11.58, 45.65], [2.79, 0.98, 44.46], [2.8, 9.92, 44.47], [4.36, 8.52, 44.47], [1.23, 8.52, 44.47], [5.94, 9.92, 44.48], [5.93, 0.98, 44.48], [2.79, 11.58, 43.3], [4.48, 8.52, 42.44], [1.11, 8.52, 42.44], [5.93, 10.05, 42.34], [5.93, 0.85, 42.35], [1.11, 11.58, 42.25], [4.48, 11.58, 42.25], [2.8, 8.52, 41.4], [5.93, 10.18, 40.21], [5.93, 0.73, 40.21], [1.23, 11.58, 40.22], [4.36, 11.58, 40.22], [2.8, 0.73, 40.23], [2.79, 10.18, 40.23], [5.93, 8.52, 39.04], [1.35, 11.58, 38.19], [4.24, 11.58, 38.19], [2.8, 0.85, 38.09], [2.79, 10.05, 38.09], [4.24, 8.52, 38.0], [1.35, 8.52, 38.0], [5.93, 11.58, 37.14], [2.79, 0.98, 35.96], [2.8, 9.92, 35.96], [4.36, 8.52, 35.96], [1.23, 8.52, 35.96], [5.94, 9.92, 35.97], [5.93, 0.98, 35.97], [2.79, 11.58, 34.79], [4.5, 8.52, 33.94], [1.09, 8.53, 33.94], [5.94, 10.09, 33.86], [5.92, 0.83, 33.83], [1.12, 11.6, 33.74], [4.5, 11.57, 33.72], [2.8, 8.56, 32.95], [6.03, 10.18, 31.7], [5.92, 0.67, 31.71], [1.32, 11.57, 31.71], [4.38, 11.53, 31.65], [2.86, 0.76, 31.8], [2.86, 10.19, 31.82], [0.13, 8.55, 30.68], [1.49, 12.0, 29.74], [4.38, 11.28, 29.58], [2.48, 1.39, 29.91], [3.82, 9.39, 29.19], [5.48, 8.31, 28.95], [1.88, 8.75, 29.65], [6.07, 12.04, 28.75], [2.79, 7.17, 53.01], [2.8, 3.73, 53.01], [4.36, 2.38, 52.81], [1.23, 2.38, 52.81], [5.93, 3.7, 52.97], [5.93, 7.2, 52.97], [2.79, 5.45, 51.9], [4.48, 2.38, 50.81], [1.11, 2.38, 50.81], [5.93, 3.95, 50.86], [5.93, 6.95, 50.86], [1.13, 5.45, 50.77], [4.46, 5.45, 50.77], [2.8, 2.38, 49.81], [5.93, 4.05, 48.72], [5.93, 6.85, 48.72], [1.23, 5.45, 48.73], [4.36, 5.45, 48.73], [2.8, 6.85, 48.7], [2.79, 4.06, 48.7], [5.93, 2.39, 47.55], [1.35, 5.45, 46.69], [4.24, 5.45, 46.69], [2.8, 6.98, 46.6], [2.79, 3.92, 46.6], [4.24, 2.39, 46.5], [1.35, 2.38, 46.5], [5.93, 5.45, 45.65], [2.79, 7.11, 44.46], [2.8, 3.79, 44.47], [4.36, 2.39, 44.47], [1.23, 2.39, 44.47], [5.94, 3.79, 44.48], [5.93, 7.11, 44.48], [2.79, 5.45, 43.3], [4.48, 2.38, 42.44], [1.11, 2.39, 42.44], [5.93, 3.92, 42.34], [5.93, 6.98, 42.35], [1.11, 5.45, 42.25], [4.48, 5.45, 42.25], [2.8, 2.39, 41.4], [5.93, 4.05, 40.21], [5.93, 6.86, 40.21], [1.23, 5.45, 40.22], [4.36, 5.45, 40.22], [2.8, 6.86, 40.23], [2.79, 4.05, 40.23], [5.93, 2.39, 39.04], [1.35, 5.45, 38.19], [4.24, 5.45, 38.19], [2.8, 6.98, 38.09], [2.79, 3.92, 38.09], [4.24, 2.39, 38.0], [1.35, 2.38, 38.0], [5.93, 5.45, 37.14], [2.79, 7.11, 35.96], [2.8, 3.79, 35.96], [4.36, 2.39, 35.96], [1.23, 2.39, 35.96], [5.94, 3.79, 35.97], [5.93, 7.11, 35.97], [2.79, 5.45, 34.79], [4.49, 2.4, 33.94], [1.09, 2.4, 33.93], [5.88, 3.94, 33.88], [5.9, 6.99, 33.84], [1.06, 5.43, 33.81], [4.44, 5.46, 33.71], [2.8, 2.42, 32.95], [5.84, 4.08, 31.73], [5.94, 6.85, 31.72], [1.18, 5.39, 31.8], [4.29, 5.46, 31.67], [2.72, 6.85, 31.87], [2.73, 4.04, 31.7], [5.71, 2.38, 30.71], [1.28, 5.5, 29.75], [4.05, 5.81, 29.65], [2.6, 7.06, 29.84], [2.32, 3.79, 29.32], [4.05, 2.47, 29.66], [0.78, 2.51, 29.28], [5.99, 6.28, 28.75]], "largest_force_eV_per_A": 0.027}, "notes_on_the_results": {"warnings": ["The joined cell has rearranged, moving an atom of O in Zn₂SnO₄ by 1.4 Å, and another search could end elsewhere.", "Alone, the slab of Zn₂SnO₄ has rearranged, moving an atom of Zn by 2.3 Å. Its bare levels are that slab's, and the work is measured against it."]}, "run_times": ["structure search with the learned potential PET-MAD and D3 (288 atoms): 1,371 s on 16 vCPUs (AMD EPYC).", "r²SCAN+rVV10 potentials and edges of a bulk crystal in our DFT code, 2 runs (14 to 30 atoms): 10 to 14 s each on 16 vCPUs (AMD EPYC, Intel Xeon).", "HSE06 band edges of a bulk crystal in our DFT code (30 atoms): 16 s on 60 vCPUs (AMD EPYC).", "HSE06 band edges of a bulk crystal in our DFT code (14 atoms): 15 s on 16 vCPUs (AMD EPYC).", "r²SCAN+rVV10 relaxation of a slab in our DFT code, 3 runs (288 atoms): 525 to 734 s each on 60 vCPUs (Intel Xeon).", "r²SCAN+rVV10 single point of a slab in our DFT code, 3 runs (288 atoms): 220 to 259 s each on 60 vCPUs (Intel Xeon).", "r²SCAN+rVV10 relaxation of a slab in our DFT code, 4 runs (120 to 168 atoms): 183 to 517 s each on 16 vCPUs (Intel Xeon).", "r²SCAN+rVV10 single point of a slab in our DFT code, 4 runs (120 to 168 atoms): 51 to 154 s each on 16 vCPUs (AMD EPYC, Intel Xeon)."]}